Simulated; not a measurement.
{"material": "Im-3m Nb(110) on I-42d ZnSiAs₂(101)", "family": "metals on semiconductors and insulators", "design": {"substrate": "ZnSiAs2", "film": "Nb", "fit": 1}, "method": "One abrupt interface between two stoichiometric slabs in vacuum, at 0 K, with the film strained to the substrate. Indices are on the axes of each space group's standard setting. Each crystal was relaxed beforehand in r²SCAN+rVV10 in VASP. The learned potential PET-MAD ranked its faces and endings, and with D3 chose the arrangement, and but for magnetic metals and some other magnets set the film's thinning and inner displacements and each slab's far face, which DFT holds as they are. r²SCAN+rVV10 in our DFT code (PAW, 480 eV, dipole correction) relaxed up to 6 Å on each side of the interface, and the same atoms of each slab alone, for up to three pairs of endings. The values are those of the pair with the highest work of separation less the cost of its two cuts, which is the potential's less what the bare slabs gain in DFT. Band edges are those of the unstrained bulk crystals in HSE06, plus any spin–orbit shift from r²SCAN in VASP, lined up by the atoms' potentials in each slab's middle, and followed to the interface along any field there.", "check_against_measurements": {"summary": "The barriers were compared with published measurements on 249 pairs, whatever face was measured and with a pair's two barriers related by its measured gap, and were 0.45 eV off for electrons and 0.53 for holes (root mean square), with the largest misses on wide gaps. Their differences between two substrates under one metal beat predicting none, though for electrons only narrowly without the gaps of over 5 eV, but those between two metals on one substrate didn't: they were 0.44 eV off against 0.38, though 70% of those measured at 0.2 eV or more had the right sign. The works were compared with those of 62 pairs, mostly from liquid drops on ceramics or glass and then raised by 28% (the median by which the solid metals' calculated surface energies exceed their liquids' measured surface tensions), and were 0.76 J/m² too high on average, most of all on nitrides, SiC and diamond, and their differences were worse than predicting none (1.04 against 0.54 J/m²). The dipole is unchecked. Where two metals' barriers were calculated to differ by 0.65 eV or more, the measured difference was typically a third of that, so a ranking of metals is the calculation's, and may not hold in real contacts. The 25 electron barriers that were calculated at 0.6 eV or less, with 1.5 eV or more for holes, were 0.5 eV too low on average. About a fifth of the library was added after this comparison: most of its magnets, ordered alloys and semimetals, every crystal of over 24 atoms, and those with Pr, Nd or a noble gas. Eleven electron barriers with those metals, seven of them Cr's, were then 0.77 eV off, or 0.43 without Cr on BN, which was 2.2 eV too low. Three more were stopped unfinished.", "properties": {"electron barrier": {"bar": "missed, with an error in a change of substrate of 0.63 eV, against a bar of 0.40 and 1.31 for predicting no change", "least_change_taken_as_resolved": "0.65 eV"}, "hole barrier": {"bar": "missed, with an error in a change of substrate of 0.80 eV, against a bar of 0.40 and 1.71 for predicting no change", "least_change_taken_as_resolved": "0.8 eV"}}, "failed": {"a barrier's change between two metals on one substrate": "an error of 0.44 eV, against a bar of 0.40 and 0.38 for predicting no change", "work of separation": "an error in a change of 1.04 J/m², against a bar of 0.45 and 0.54 for predicting no change"}}, "known_limit": "Against measurements of liquid metals on crystals with a gap, this method's works of separation did worse than predicting no change. They are those of ideal, clean faces, and can be many times the measured ones, above all on diamond, SiC and nitrides. Our DFT code often warns that a k-mesh, which is shifted off Γ, lacks the crystal's symmetry. For 107 bulk crystals with that warning, the HSE06 gaps were within 0.1 eV of VASP's. Its effect on the slabs is untested.", "warnings": ["Nothing tests how far the two crystals would react in time, or whether this interface could be grown. Other faces, endings or oxygen contents can give very different values."], "caution": "Some of these results are doubtful; see the notes after them.", "substrate": {"formula": "ZnSiAs2", "space_group": "I-42d", "lattice_lengths_A": [5.592, 5.592, 10.902], "face": "(101)", "cells_in_the_ending": 2, "outer_planes_before_relaxing": "Zn, As at 0.6 Å, Zn at 1.2 Å, As₂ at 1.9 Å", "on_the_relaxed_bare_face": "each element's outermost atom lies at a depth of 0.0 Å for As, 0.5 Å for Zn and 2.0 Å for Si", "hse06_gap_eV": 1.69, "r2scan_rvv10_gap_without_spin_orbit_coupling_eV": 1.37, "spin_orbit_coupling_included": true, "bare_ionisation_energy_eV": 5.19, "bare_electron_affinity_eV": 3.5}, "film": {"formula": "Nb", "space_group": "Im-3m", "lattice_lengths_A": [3.294, 3.294, 3.294], "face": "(110)", "cells_in_the_ending": 1, "outer_planes_before_relaxing": "Nb, Nb at 2.3 Å", "note": "The lattice lengths are the unstrained crystal's, and the bare levels the strained film's.", "bare_work_function_eV": 4.68}, "fit": "9 cells of Nb(110) on 2 of ZnSiAs₂(101), with [1-13] along [010], in 68.5 Å² and 125 atoms; the film is strained by +3.0% and −3.7% in the plane and +1.2% along its normal", "values": {"electron_barrier_eV": 0.96, "hole_barrier_eV": 0.74, "work_of_separation_J_per_m2": 2.69, "shortest_distance_across_A": 2.56, "interface_dipole_eV": 0.23}, "standard_errors": {}, "definitions": {"electron_barrier_eV": "The substrate's conduction edge less the Fermi level.", "hole_barrier_eV": "The Fermi level less the substrate's valence edge.", "work_of_separation_J_per_m2": "The energy to part the interface into two relaxed slabs, with the film still strained.", "shortest_distance_across_A": "The shortest distance between an atom of the substrate and one of the film.", "interface_dipole_eV": "How far joining raises the film's levels against the substrate's, from where a common vacuum level puts them."}, "search": ["the learned potential PET-MAD, with D3's dispersion, relaxed 32 placings, and has a work of separation of 2.75 J/m² for this one", "ZnSiAs₂(101) is made neutral by a partly filled outer plane, and ends, before relaxing and in 2 cells of its face, in Zn, As at 0.6 Å, Zn at 1.2 Å, As₂ at 1.9 Å"], "other_endings": [], "bonding": "shortest distance across 2.56 Å (Nb–As, the film's atom first); contacts within 1.17 times their covalent radii and 0.7 Å of both atoms' shortest: Nb–As 19.0 per nm² at 2.56–3.14 Å, Nb–Si 10.2 per nm² at 2.57–2.96 Å, Nb–Zn 11.7 per nm² at 2.59–3.22 Å", "structure": {"cell_A": [[5.592, 0.0, 0.0], [0.0, 12.252, 0.0], [0.0, 0.0, 50.4]], "symbols": "Zn As Zn As As Si Si As As Si Si As As Zn Zn As As Zn Zn As As Si Si As As Si Si As As Zn Zn As As Zn Zn As As Si Si As As Si Si As As Zn Zn As As Zn Zn As As Si Si As As Si Si As As Zn Zn As As Zn Zn As As Si Si As As Si Si As As Zn As Zn Nb Nb Nb Nb Nb Nb Nb Nb Nb Nb Nb Nb Nb Nb Nb Nb Nb Nb Nb Nb Nb Nb Nb Nb Nb Nb Nb Nb Nb Nb Nb Nb Nb Nb Nb Nb Nb Nb Nb Nb Nb Nb Nb Nb Nb", "substrate_atoms": 80, "positions_from_the_learned_potential_A": [[0.09, 0.06, 8.17], [1.81, 1.49, 7.66], [0.43, 3.08, 8.89], [4.02, 11.01, 9.15], [1.57, 5.23, 9.06], [2.78, 0.74, 9.67], [0.32, 6.82, 10.19], [1.38, 8.84, 10.11], [4.14, 2.59, 10.35], [5.56, 10.58, 10.94], [2.82, 4.46, 10.92], [1.4, 0.14, 11.53], [4.14, 6.33, 11.56], [0.02, 2.03, 12.21], [2.72, 8.25, 12.14], [4.25, 10.02, 12.82], [1.48, 3.9, 12.8], [2.8, 11.87, 13.43], [5.59, 5.75, 13.43], [4.19, 1.5, 14.12], [1.4, 7.63, 14.12], [2.8, 3.32, 14.68], [5.59, 9.45, 14.68], [1.33, 11.3, 15.3], [4.12, 5.17, 15.3], [5.59, 0.9, 15.92], [2.8, 7.02, 15.92], [1.4, 2.71, 16.48], [4.19, 8.84, 16.48], [5.59, 4.6, 17.17], [2.8, 10.72, 17.17], [4.26, 0.32, 17.79], [1.47, 6.45, 17.79], [2.8, 2.17, 18.41], [5.59, 8.3, 18.41], [4.19, 4.05, 19.09], [1.4, 10.18, 19.09], [2.8, 5.87, 19.65], [5.59, 12.0, 19.65], [1.33, 1.6, 20.28], [4.12, 7.72, 20.28], [5.59, 3.45, 20.9], [2.8, 9.57, 20.9], [1.4, 5.27, 21.46], [4.19, 11.39, 21.46], [5.59, 7.15, 22.14], [2.8, 1.02, 22.14], [4.26, 2.87, 22.76], [1.47, 9.0, 22.76], [2.8, 4.72, 23.39], [5.59, 10.85, 23.39], [4.19, 6.61, 24.07], [1.4, 0.48, 24.07], [2.8, 8.42, 24.63], [5.59, 2.3, 24.63], [1.33, 4.15, 25.25], [4.12, 10.27, 25.25], [5.59, 6.0, 25.87], [2.8, 12.13, 25.87], [1.4, 7.82, 26.43], [4.19, 1.69, 26.43], [0.01, 9.73, 27.16], [2.8, 3.53, 27.06], [4.25, 5.37, 27.68], [1.38, 11.67, 27.72], [3.05, 7.4, 28.14], [5.45, 1.18, 28.51], [4.06, 9.35, 29.17], [1.49, 2.91, 28.98], [2.64, 11.17, 29.6], [0.15, 4.78, 29.41], [1.49, 6.6, 29.71], [4.04, 0.61, 30.61], [3.96, 9.15, 31.57], [2.3, 2.3, 31.18], [1.05, 10.75, 31.3], [5.12, 3.95, 31.57], [2.3, 5.2, 31.45], [4.58, 6.82, 31.65], [1.45, 8.18, 31.47], [3.63, 4.53, 42.74], [5.19, 3.85, 40.49], [3.64, 4.53, 38.11], [5.21, 3.77, 35.78], [3.66, 4.53, 33.58], [4.25, 1.81, 42.74], [0.22, 1.13, 40.49], [4.26, 1.81, 38.11], [0.22, 1.11, 35.61], [4.29, 1.82, 33.16], [1.15, 3.17, 42.74], [2.71, 2.49, 40.49], [1.16, 3.17, 38.11], [2.74, 2.41, 35.71], [1.23, 3.15, 33.33], [4.87, 11.34, 42.74], [0.84, 10.66, 40.49], [4.88, 11.34, 38.11], [0.83, 10.77, 35.71], [4.83, 11.4, 33.08], [1.77, 0.45, 42.74], [3.33, 12.02, 40.49], [1.78, 0.45, 38.11], [3.34, 12.07, 35.65], [1.8, 0.45, 33.17], [5.5, 8.62, 42.74], [1.46, 7.94, 40.49], [5.51, 8.62, 38.11], [1.46, 7.99, 35.85], [5.46, 8.66, 33.61], [2.39, 9.98, 42.74], [3.95, 9.3, 40.49], [2.4, 9.98, 38.11], [3.95, 9.39, 35.8], [2.39, 9.99, 33.41], [0.53, 5.9, 42.74], [2.09, 5.21, 40.49], [0.54, 5.9, 38.11], [2.07, 5.16, 35.85], [0.52, 5.9, 33.53], [3.01, 7.26, 42.74], [4.57, 6.58, 40.49], [3.02, 7.26, 38.11], [4.57, 6.57, 35.85], [2.96, 7.28, 33.63]], "relaxed_positions_A": [[0.09, 0.06, 8.17], [1.81, 1.49, 7.66], [0.43, 3.08, 8.89], [4.02, 11.01, 9.15], [1.57, 5.23, 9.06], [2.78, 0.74, 9.67], [0.32, 6.82, 10.19], [1.38, 8.84, 10.11], [4.14, 2.59, 10.35], [5.56, 10.58, 10.94], [2.82, 4.46, 10.92], [1.4, 0.14, 11.53], [4.14, 6.33, 11.56], [0.02, 2.03, 12.21], [2.72, 8.25, 12.14], [4.25, 10.02, 12.82], [1.48, 3.9, 12.8], [2.8, 11.87, 13.43], [5.59, 5.75, 13.43], [4.19, 1.5, 14.12], [1.4, 7.63, 14.12], [2.8, 3.32, 14.68], [5.59, 9.45, 14.68], [1.33, 11.3, 15.3], [4.12, 5.17, 15.3], [5.59, 0.9, 15.92], [2.8, 7.02, 15.92], [1.4, 2.71, 16.48], [4.19, 8.84, 16.48], [5.59, 4.6, 17.17], [2.8, 10.72, 17.17], [4.26, 0.32, 17.79], [1.47, 6.45, 17.79], [2.8, 2.17, 18.41], [5.59, 8.3, 18.41], [4.19, 4.05, 19.09], [1.4, 10.18, 19.09], [2.8, 5.87, 19.65], [5.59, 12.0, 19.65], [1.33, 1.6, 20.28], [4.12, 7.72, 20.28], [5.59, 3.45, 20.9], [2.8, 9.57, 20.9], [1.4, 5.27, 21.46], [4.19, 11.39, 21.46], [5.59, 7.15, 22.14], [2.8, 1.02, 22.14], [4.26, 2.87, 22.76], [1.47, 9.0, 22.76], [2.8, 4.72, 23.39], [5.59, 10.85, 23.39], [4.19, 6.61, 24.07], [1.4, 0.48, 24.07], [2.8, 8.42, 24.63], [5.59, 2.3, 24.63], [1.33, 4.15, 25.25], [4.12, 10.27, 25.25], [5.59, 6.0, 25.87], [2.8, 12.13, 25.87], [1.4, 7.82, 26.43], [4.19, 1.69, 26.43], [0.01, 9.72, 27.18], [2.81, 3.55, 27.06], [4.26, 5.39, 27.68], [1.37, 11.68, 27.71], [3.07, 7.43, 28.14], [5.42, 1.16, 28.52], [4.05, 9.39, 29.2], [1.48, 2.88, 28.97], [2.64, 11.21, 29.6], [0.16, 4.77, 29.4], [1.61, 6.51, 29.77], [4.04, 0.62, 30.64], [3.99, 9.19, 31.58], [2.18, 2.21, 31.17], [1.05, 10.82, 31.35], [5.08, 3.98, 31.58], [2.33, 5.01, 31.44], [4.59, 6.84, 31.66], [1.44, 8.17, 31.46], [3.64, 4.55, 42.78], [5.2, 3.87, 40.53], [3.65, 4.55, 38.15], [5.19, 3.79, 35.82], [3.66, 4.58, 33.62], [4.26, 1.83, 42.78], [0.23, 1.14, 40.53], [4.27, 1.83, 38.15], [0.22, 1.12, 35.69], [4.26, 1.84, 33.2], [1.15, 3.19, 42.78], [2.71, 2.5, 40.53], [1.16, 3.19, 38.15], [2.72, 2.44, 35.76], [1.22, 3.15, 33.36], [4.88, 11.36, 42.78], [0.85, 10.67, 40.53], [4.89, 11.36, 38.15], [0.86, 10.76, 35.78], [4.8, 11.43, 33.15], [1.78, 0.46, 42.78], [3.34, 12.03, 40.53], [1.79, 0.46, 38.15], [3.33, 12.08, 35.72], [1.76, 0.46, 33.26], [5.5, 8.63, 42.78], [1.47, 7.95, 40.53], [5.51, 8.63, 38.15], [1.49, 7.99, 35.87], [5.5, 8.65, 33.6], [2.4, 9.99, 42.78], [3.96, 9.31, 40.53], [2.41, 9.99, 38.15], [3.97, 9.41, 35.84], [2.39, 9.99, 33.42], [0.53, 5.91, 42.78], [2.09, 5.23, 40.53], [0.54, 5.91, 38.15], [2.05, 5.19, 35.87], [0.57, 5.91, 33.52], [3.02, 7.27, 42.78], [4.58, 6.59, 40.53], [3.03, 7.27, 38.15], [4.58, 6.6, 35.89], [2.97, 7.29, 33.61]], "largest_force_eV_per_A": 0.053}, "notes_on_the_results": {"warnings": ["ZnSiAs₂'s bare levels, and so the dipole, are those of its partly filled plane, and may be far from a real surface's. So may the line-up, where the crystals hardly bond.", "The joined cell has rearranged, moving an atom of Zn in ZnSiAs₂ by 2.8 Å, and another search could end elsewhere.", "The crystals have begun to react or mix, and the values include that. These atoms have lost at least half of their shortest bonds to their own crystal, and are bonded to the other: 1 Si of ZnSiAs₂ (from As to Nb)."]}, "run_times": ["structure search with the learned potential PET-MAD and D3 (125 atoms): 320 s on 16 vCPUs (AMD EPYC).", "r²SCAN+rVV10 potentials and edges of a bulk crystal in our DFT code (8 atoms): 8 s on 16 vCPUs (AMD EPYC).", "HSE06 band edges of a bulk crystal in our DFT code (8 atoms): 18 s on 16 vCPUs (Intel Xeon).", "r²SCAN+rVV10 relaxation of a slab in our DFT code, 3 runs (45 to 125 atoms): 59 to 707 s each on 16 vCPUs (Intel Xeon).", "r²SCAN+rVV10 single point of a slab in our DFT code (125 atoms): 254 s on 60 vCPUs (Intel Xeon).", "r²SCAN+rVV10 single point of a slab in our DFT code, 2 runs (45 to 80 atoms): 78 to 287 s each on 16 vCPUs (Intel Xeon)."]}